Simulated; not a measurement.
{"material": "P4₂/nmc ZrO₂(001) on P-43m Cu₃TaS₄(100)", "family": "junctions of semiconductors and insulators", "design": {"substrate": "Cu3TaS4", "film": "ZrO2 P4_2/nmc", "fit": 1}, "method": "One abrupt interface between two stoichiometric slabs in vacuum, at 0 K, with the film strained to the substrate. Indices are on the axes of each space group's standard setting. Each crystal was relaxed beforehand in r²SCAN+rVV10 in VASP. The learned potential PET-MAD ranked its faces and endings, and with D3 chose the arrangement, and but for magnetic metals and some other magnets set the film's thinning and inner displacements and each slab's far face, which DFT holds as they are. r²SCAN+rVV10 in our DFT code (PAW, 480 eV, dipole correction) relaxed up to 6 Å on each side of the interface, and the same atoms of each slab alone, for up to three pairs of endings. The values are those of the pair with the highest work of separation less the cost of its two cuts, which is the potential's less what the bare slabs gain in DFT. That pair's bare substrate is then looked up in a table, made once beforehand, of the slabs that this library's calculations relaxed for the same cut of that face. The lowest in the same cell and on the same k-mesh is taken, unless one on another mesh, or in a smaller cell that tiles this one, is clearly lower. Any with more paired anions is passed over. The table's slab is run as it stands, in this cell and on this k-mesh, and here it's 0.26 J/m² lower than the search's own. So the work of separation, the substrate's bare levels and the dipole are that slab's. The bare film is the search's own, and may not be its lowest. The film is then joined to that slab again, as it is wherever under 0.5 J/m² of work is left. On that build the new cell ends 0.06 J/m² above the first, so the first is reported, with none of its values from that build. The field that carries the joined cell's band edges to the interface is still fitted with the search's own slab. Band edges are those of the unstrained bulk crystals in HSE06, plus any spin–orbit shift, lined up by the atoms' potentials in each slab's middle, and followed to the interface along any field there. The spin–orbit shifts of Cu₃TaS₄ and ZrO₂ are from r²SCAN in VASP.", "check_against_measurements": {"summary": "The valence offsets were compared with published measurements on 103 pairs, whatever face was measured, and the conduction offsets on 40, many of them derived from measured gaps. They were 0.91 and 0.93 eV off (root mean square). Half of the valence offsets were within 0.38 eV, but 19 missed by over 1 eV, and the worst by 3.9 eV. Sorted afterwards, those with a face that is said to be made neutral by a partly filled plane, or with a warning of a field, did no better than predicting no change, and those with a gap of over 6 eV were about 1.2 eV off. The work and the dipole are unchecked. About a fifth of the library was added after this comparison: most of its magnets, ordered alloys and semimetals, every crystal of over 24 atoms, and those with Pr, Nd or a noble gas.", "properties": {"valence offset": {"bar": "missed, with a mean error in a change of 0.92 eV, against a bar of 0.35 and 1.76 for predicting no change", "least_change_taken_as_resolved": "0.95 eV"}, "conduction offset": {"bar": "missed, with a mean error in a change of 0.70 eV, against a bar of 0.35 and 1.42 for predicting no change", "least_change_taken_as_resolved": "0.95 eV"}}}, "warnings": ["Nothing tests how far the two crystals would react in time, or whether this interface could be grown. Other faces, endings or oxygen contents can give very different values."], "caution": "Some of these results are doubtful; see the notes after them.", "substrate": {"formula": "Cu3TaS4", "space_group": "P-43m", "lattice_lengths_A": [5.448, 5.448, 5.448], "face": "(100)", "cells_in_the_ending": 2, "outer_planes_before_relaxing": "Cu, S₄ at 1.4 Å, Cu₄Ta₂ at 2.7 Å", "on_the_relaxed_bare_face": "each element's outermost atom lies at a depth of 0.0 Å for S, 1.3 Å for Ta and 1.3 Å for Cu", "hse06_gap_eV": 2.85, "r2scan_rvv10_gap_without_spin_orbit_coupling_eV": 2.06, "spin_orbit_coupling_included": true, "bare_ionisation_energy_eV": 6.71, "bare_electron_affinity_eV": 3.87}, "film": {"formula": "ZrO2", "space_group": "P4_2/nmc", "lattice_lengths_A": [3.596, 3.596, 5.201], "face": "(001)", "cells_in_the_ending": 1, "outer_planes_before_relaxing": "O, Zr at 1.0 Å, O at 2.1 Å, O at 2.6 Å", "on_the_relaxed_bare_face": "each element's outermost atom lies at a depth of 0.0 Å for O and 1.0 Å for Zr", "note": "The lattice lengths are the unstrained crystal's, and the bare levels the strained film's.", "hse06_gap_eV": 5.69, "r2scan_rvv10_gap_without_spin_orbit_coupling_eV": 4.58, "spin_orbit_coupling_included": true, "bare_ionisation_energy_eV": 9.02, "bare_electron_affinity_eV": 3.33}, "fit": "5 cells of ZrO₂(001) on 2 of Cu₃TaS₄(100), with [120] along [011], in 59.4 Å² and 169 atoms; the film is strained by −4.2% and −4.2% in the plane and +2.2% along its normal", "values": {"valence_offset_eV": -3.73, "conduction_offset_eV": -0.88, "work_of_separation_J_per_m2": 0.29, "shortest_distance_across_A": 2.06, "interface_dipole_eV": -1.42, "alignment": "staggered (type II), with the lower conduction edge in ZrO₂ and the higher valence edge in Cu₃TaS₄"}, "standard_errors": {}, "definitions": {"valence_offset_eV": "The film's valence edge less the substrate's.", "conduction_offset_eV": "The film's conduction edge less the substrate's.", "work_of_separation_J_per_m2": "The energy to part the interface into two relaxed slabs, with the film still strained.", "shortest_distance_across_A": "The shortest distance between an atom of the substrate and one of the film.", "interface_dipole_eV": "How far joining raises the film's levels against the substrate's, from where a common vacuum level puts them."}, "search": ["the learned potential PET-MAD, with D3's dispersion, relaxed 32 placings, and has a work of separation of 0.66 J/m² for this one, against its own bare slabs", "Cu₃TaS₄(100) is made neutral by a partly filled outer plane, and ends, before relaxing and in 2 cells of its face, in Cu, S₄ at 1.4 Å, Cu₄Ta₂ at 2.7 Å", "ZrO₂ ends, before relaxing and in one cell of its face, in O, Zr at 1.0 Å, O at 2.1 Å, O at 2.6 Å"], "other_endings": [], "bonding": "shortest distance across 2.06 Å (O–Cu, the film's atom first); contacts within 1.17 times their covalent radii and 0.7 Å of both atoms' shortest: O–Cu 3.4 per nm² at 2.06–2.13 Å", "structure": {"cell_A": [[5.448, 5.448, 0.0], [-5.448, 5.448, 0.0], [0.0, 0.0, 56.0]], "symbols": "Cu S S S S Cu Cu Ta Cu Cu Ta S S S S Cu Cu S S S S Cu Cu Ta Cu Cu Ta S S S S Cu Cu S S S S Cu Cu Ta Cu Cu Ta S S S S Cu Cu S S S S Cu Cu Ta Cu Cu Ta S S S S Cu O Zr O O Zr O O Zr O O Zr O O Zr O O Zr O O Zr O O Zr O O Zr O O Zr O O Zr O O Zr O O Zr O O Zr O O Zr O O Zr O O Zr O O Zr O O Zr O O Zr O O Zr O O Zr O O Zr O O Zr O O Zr O O Zr O O Zr O O Zr O O Zr O O Zr O O Zr O O Zr O O Zr O O Zr O O Zr O", "substrate_atoms": 64, "positions_from_the_learned_potential_A": [[2.72, 2.73, 7.56], [-1.38, 9.51, 8.72], [1.38, 1.38, 8.72], [-1.34, 4.11, 8.72], [1.34, 6.79, 8.71], [0.0, 8.09, 10.05], [2.64, 5.45, 10.05], [-2.72, 8.17, 10.09], [0.0, 2.8, 10.05], [-2.65, 5.45, 10.05], [-2.72, 2.72, 9.9], [1.39, 4.05, 11.41], [-1.4, 6.84, 11.41], [1.41, 9.48, 11.3], [4.03, 6.86, 11.3], [2.72, 2.72, 12.78], [2.72, 8.17, 12.71], [4.06, 4.06, 14.13], [1.39, 1.39, 14.13], [-1.39, 4.06, 14.13], [1.39, 6.84, 14.13], [-0.0, 8.17, 15.46], [2.72, 5.45, 15.46], [-2.72, 8.17, 15.46], [0.0, 2.72, 15.46], [-2.72, 5.45, 15.46], [-2.72, 2.72, 15.46], [1.39, 4.06, 16.8], [-1.39, 6.84, 16.8], [-4.06, 4.06, 16.8], [-1.39, 1.39, 16.8], [-2.72, 8.17, 18.19], [-2.72, 2.72, 18.19], [4.06, 4.06, 19.58], [1.39, 1.39, 19.58], [-1.39, 4.06, 19.58], [1.39, 6.84, 19.58], [-0.0, 8.17, 20.91], [2.72, 5.45, 20.91], [-2.72, 8.17, 20.91], [0.0, 2.72, 20.91], [-2.72, 5.45, 20.91], [-2.72, 2.72, 20.91], [1.39, 4.06, 22.25], [-1.39, 6.84, 22.25], [-4.06, 4.06, 22.25], [-1.39, 1.39, 22.25], [2.72, 2.75, 23.66], [2.71, 8.13, 23.61], [3.95, 4.11, 25.08], [-4.03, 6.84, 25.02], [-1.33, 3.94, 24.96], [1.37, 6.83, 25.0], [-0.0, 8.23, 26.23], [2.53, 5.43, 26.47], [-2.72, 8.13, 26.44], [-0.02, 2.63, 26.38], [-2.58, 5.44, 26.17], [2.71, 8.17, 26.32], [1.3, 3.92, 27.73], [-1.24, 6.75, 27.48], [-4.05, 4.19, 27.51], [3.93, 6.84, 27.76], [-2.71, 2.97, 28.97], [-1.08, 9.14, 48.44], [2.73, 3.15, 47.42], [2.18, 4.78, 46.42], [-1.08, 9.14, 45.75], [3.83, 5.33, 44.72], [2.19, 4.79, 43.66], [-1.07, 9.15, 43.1], [2.74, 3.16, 42.04], [2.2, 4.79, 40.96], [-1.07, 9.15, 40.46], [3.83, 5.33, 39.38], [2.19, 4.79, 38.3], [-1.07, 9.15, 37.8], [2.74, 3.16, 36.72], [2.19, 4.79, 35.65], [-1.07, 9.15, 35.09], [3.83, 5.34, 34.06], [2.19, 4.81, 33.01], [-1.07, 9.16, 32.34], [2.74, 3.18, 31.34], [2.28, 4.86, 30.35], [1.1, 2.6, 48.44], [-0.54, 2.06, 47.42], [-1.08, 3.69, 46.42], [1.1, 2.6, 45.75], [0.56, 4.24, 44.72], [-1.08, 3.7, 43.66], [1.1, 2.61, 43.1], [-0.53, 2.07, 42.04], [-1.07, 3.7, 40.96], [1.11, 2.61, 40.46], [0.56, 4.24, 39.38], [-1.07, 3.7, 38.3], [1.11, 2.61, 37.8], [-0.53, 2.07, 36.72], [-1.07, 3.7, 35.64], [1.11, 2.61, 35.08], [0.55, 4.24, 34.05], [-1.09, 3.73, 32.98], [1.07, 2.67, 32.29], [-0.54, 2.06, 31.32], [-1.27, 3.69, 30.28], [0.01, 5.87, 48.44], [-1.63, 5.33, 47.42], [-2.17, 6.96, 46.42], [0.01, 5.87, 45.75], [-0.53, 7.51, 44.72], [-2.16, 6.97, 43.66], [0.02, 5.88, 43.1], [-1.62, 5.33, 42.04], [-2.16, 6.97, 40.96], [0.02, 5.88, 40.46], [-0.53, 7.51, 39.38], [-2.16, 6.97, 38.3], [0.02, 5.88, 37.8], [-1.62, 5.33, 36.72], [-2.16, 6.97, 35.65], [0.01, 5.88, 35.08], [-0.53, 7.52, 34.06], [-2.18, 7.01, 33.0], [-0.0, 5.9, 32.32], [-1.65, 5.38, 31.35], [-2.17, 7.0, 30.34], [-3.26, 4.78, 48.44], [0.55, 9.68, 47.42], [0.01, 0.42, 46.42], [-3.26, 4.78, 45.75], [-3.79, 6.42, 44.72], [0.01, 0.43, 43.66], [-3.25, 4.79, 43.1], [0.56, 9.69, 42.04], [0.02, 0.43, 40.96], [-3.25, 4.79, 40.46], [-3.8, 6.42, 39.38], [0.01, 0.43, 38.3], [-3.25, 4.79, 37.8], [0.56, 9.69, 36.72], [0.02, 0.43, 35.64], [-3.25, 4.79, 35.11], [-3.8, 6.41, 34.07], [0.01, 0.45, 33.0], [-3.26, 4.82, 32.37], [0.57, 9.72, 31.37], [0.07, 0.44, 30.34], [3.27, 6.96, 48.44], [1.64, 6.42, 47.42], [1.1, 8.05, 46.42], [3.27, 6.96, 45.75], [-2.71, 3.15, 44.72], [1.1, 8.06, 43.66], [3.28, 6.97, 43.1], [1.65, 6.42, 42.04], [1.11, 8.06, 40.96], [3.29, 6.97, 40.46], [-2.71, 3.15, 39.38], [1.1, 8.06, 38.3], [3.28, 6.97, 37.8], [1.65, 6.42, 36.72], [1.1, 8.06, 35.64], [3.28, 6.97, 35.11], [-2.7, 3.16, 34.06], [1.11, 8.07, 33.0], [3.31, 6.99, 32.38], [1.68, 6.42, 31.39], [1.23, 8.09, 30.32]], "relaxed_positions_A": [[2.72, 2.73, 7.56], [-1.38, 9.51, 8.72], [1.38, 1.38, 8.72], [-1.34, 4.11, 8.72], [1.34, 6.79, 8.71], [0.0, 8.09, 10.05], [2.64, 5.45, 10.05], [-2.72, 8.17, 10.09], [0.0, 2.8, 10.05], [-2.65, 5.45, 10.05], [-2.72, 2.72, 9.9], [1.39, 4.05, 11.41], [-1.4, 6.84, 11.41], [1.41, 9.48, 11.3], [4.03, 6.86, 11.3], [2.72, 2.72, 12.78], [2.72, 8.17, 12.71], [4.06, 4.06, 14.13], [1.39, 1.39, 14.13], [-1.39, 4.06, 14.13], [1.39, 6.84, 14.13], [0.0, 8.17, 15.46], [2.72, 5.45, 15.46], [-2.72, 8.17, 15.46], [0.0, 2.72, 15.46], [-2.72, 5.45, 15.46], [-2.72, 2.72, 15.46], [1.39, 4.06, 16.8], [-1.39, 6.84, 16.8], [-4.06, 4.06, 16.8], [-1.39, 1.39, 16.8], [-2.72, 8.17, 18.19], [-2.72, 2.72, 18.19], [4.06, 4.06, 19.58], [1.39, 1.39, 19.58], [-1.39, 4.06, 19.58], [1.39, 6.84, 19.58], [0.0, 8.17, 20.91], [2.72, 5.45, 20.91], [-2.72, 8.17, 20.91], [0.0, 2.72, 20.91], [-2.72, 5.45, 20.91], [-2.72, 2.72, 20.91], [1.39, 4.06, 22.25], [-1.39, 6.84, 22.25], [-4.06, 4.06, 22.25], [-1.39, 1.39, 22.25], [2.72, 2.75, 23.66], [2.72, 8.14, 23.61], [3.97, 4.11, 25.08], [-4.02, 6.82, 25.02], [-1.33, 3.96, 24.96], [1.36, 6.85, 24.99], [-0.0, 8.23, 26.26], [2.55, 5.43, 26.42], [-2.72, 8.14, 26.43], [-0.01, 2.64, 26.35], [-2.56, 5.45, 26.2], [2.71, 8.18, 26.31], [1.3, 3.95, 27.7], [-1.25, 6.79, 27.54], [-4.01, 4.19, 27.57], [3.93, 6.83, 27.76], [-2.72, 2.9, 28.99], [-1.09, 9.15, 48.46], [2.72, 3.16, 47.44], [2.18, 4.8, 46.44], [-1.09, 9.15, 45.77], [3.83, 5.34, 44.73], [2.19, 4.81, 43.68], [-1.08, 9.17, 43.12], [2.73, 3.17, 42.06], [2.19, 4.8, 40.98], [-1.08, 9.16, 40.48], [3.82, 5.35, 39.4], [2.19, 4.81, 38.32], [-1.08, 9.16, 37.82], [2.73, 3.17, 36.74], [2.19, 4.8, 35.68], [-1.08, 9.16, 35.12], [3.83, 5.36, 34.07], [2.19, 4.81, 33.04], [-1.07, 9.15, 32.36], [2.73, 3.19, 31.35], [2.32, 4.87, 30.39], [1.09, 2.62, 48.46], [-0.55, 2.07, 47.44], [-1.09, 3.71, 46.44], [1.09, 2.62, 45.77], [0.56, 4.25, 44.73], [-1.08, 3.72, 43.68], [1.1, 2.63, 43.12], [-0.54, 2.08, 42.06], [-1.08, 3.72, 40.98], [1.1, 2.63, 40.48], [0.55, 4.26, 39.4], [-1.08, 3.72, 38.32], [1.1, 2.63, 37.82], [-0.54, 2.08, 36.74], [-1.08, 3.72, 35.68], [1.1, 2.63, 35.11], [0.54, 4.26, 34.05], [-1.09, 3.74, 33.02], [1.06, 2.66, 32.32], [-0.56, 2.07, 31.31], [-1.25, 3.7, 30.32], [-0.0, 5.88, 48.46], [-1.64, 5.34, 47.44], [-2.18, 6.98, 46.44], [-0.0, 5.89, 45.77], [-0.53, 7.52, 44.73], [-2.17, 6.99, 43.68], [0.01, 5.9, 43.12], [-1.63, 5.35, 42.06], [-2.17, 6.98, 40.98], [0.01, 5.89, 40.48], [-0.54, 7.53, 39.4], [-2.17, 6.99, 38.32], [0.01, 5.9, 37.82], [-1.63, 5.35, 36.74], [-2.17, 6.98, 35.68], [0.01, 5.89, 35.11], [-0.54, 7.53, 34.06], [-2.18, 7.0, 33.04], [0.0, 5.9, 32.33], [-1.66, 5.38, 31.35], [-2.22, 6.99, 30.39], [-3.27, 4.79, 48.46], [0.54, 9.7, 47.44], [-0.0, 0.44, 46.44], [-3.27, 4.8, 45.77], [-3.8, 6.43, 44.73], [0.01, 0.45, 43.68], [-3.26, 4.81, 43.12], [0.55, 9.71, 42.06], [0.01, 0.45, 40.98], [-3.26, 4.8, 40.48], [-3.8, 6.44, 39.4], [0.01, 0.45, 38.32], [-3.26, 4.81, 37.82], [0.55, 9.71, 36.74], [0.01, 0.45, 35.68], [-3.26, 4.8, 35.13], [-3.81, 6.43, 34.07], [0.01, 0.45, 33.03], [-3.27, 4.81, 32.4], [0.56, 9.72, 31.36], [0.08, 0.45, 30.36], [3.27, 6.97, 48.46], [1.63, 6.43, 47.44], [1.09, 8.07, 46.44], [3.27, 6.98, 45.77], [-2.71, 3.16, 44.73], [1.1, 8.08, 43.68], [3.28, 6.99, 43.12], [1.64, 6.44, 42.06], [1.1, 8.07, 40.98], [3.28, 6.98, 40.48], [-2.71, 3.17, 39.4], [1.1, 8.08, 38.32], [3.28, 6.99, 37.82], [1.64, 6.44, 36.74], [1.09, 8.07, 35.68], [3.28, 6.98, 35.13], [-2.71, 3.17, 34.07], [1.11, 8.06, 33.04], [3.31, 6.99, 32.4], [1.68, 6.43, 31.38], [1.21, 8.09, 30.36]], "largest_force_eV_per_A": 0.076}, "notes_on_the_results": {"warnings": ["Cu₃TaS₄'s bare levels, and so the dipole, are those of its partly filled plane, and may be far from a real surface's. So may the line-up, where the crystals hardly bond.", "In the slab of ZrO₂, the elements' potentials have shifted from the bulk's by amounts that differ by 0.57 eV, and their mean places its edges.", "Alone, the slab of Cu₃TaS₄ has rearranged, moving an atom of Cu by 3.9 Å. Its bare levels are that slab's, and the work is measured against it.", "The comparison with measurements had each search's own bare slabs and joined cell, so it doesn't test a work that is found this way."]}, "run_times": ["structure search with the learned potential PET-MAD and D3 (169 atoms): 305 s on 16 vCPUs (AMD EPYC).", "r²SCAN+rVV10 potentials and edges of a bulk crystal in our DFT code, 2 runs (6 to 8 atoms): 4 to 9 s each on 16 vCPUs (AMD EPYC).", "HSE06 band edges of a bulk crystal in our DFT code, 2 runs (6 to 8 atoms): 6 to 15 s each on 16 vCPUs (AMD EPYC).", "r²SCAN+rVV10 relaxation of a slab in our DFT code, 3 runs (64 to 169 atoms): 44 to 404 s each on 16 vCPUs (AMD EPYC, Intel Xeon).", "r²SCAN+rVV10 single point of a slab in our DFT code, 3 runs (64 to 169 atoms): 33 to 470 s each on 16 vCPUs (AMD EPYC).", "r²SCAN+rVV10 single point of the table's slab in our DFT code (64 atoms): 142 s on 16 vCPUs (Intel Xeon).", "r²SCAN+rVV10 single point of a slab in our DFT code, 2 runs (169 atoms): 208 to 248 s each on 32 vCPUs (AMD EPYC, Intel Xeon).", "r²SCAN+rVV10 single point of a slab in our DFT code (64 atoms): 113 s on 8 vCPUs (Intel Xeon).", "r²SCAN+rVV10 single point of a slab in our DFT code (105 atoms): 84 s on 16 vCPUs (Intel Xeon).", "potentials and band edges of a bulk crystal in our DFT code, in r²SCAN+rVV10, 2 runs (6 to 8 atoms): 5 to 7 s each on 16 vCPUs (AMD EPYC).", "search of a film's placings with the learned potential PET-MAD and D3 (169 atoms): 94 s on 16 vCPUs (AMD EPYC).", "r²SCAN+rVV10 relaxation of a slab in our DFT code (169 atoms): 527 s on 16 vCPUs (Intel Xeon).", "HSE06 band edges of Cu₃TaS₄, at listed points and over the zone, in our DFT code (8 atoms): 20 s on 16 vCPUs (AMD EPYC).", "HSE06 band edges of ZrO₂, at listed points and over the zone, in our DFT code (6 atoms): 6 s on 16 vCPUs (Intel Xeon)."]}